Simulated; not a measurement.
{"formula": "FrPb2Cl5", "space_group": "I4/mcm", "property": "orbital make-up of the electronic states", "method": {"name": "r²SCAN+rVV10, with Löwdin's projections of the states", "program": "our DFT code", "known_error": "In our tests on 61 crystals, our DFT code and VASP agreed within 0.05 eV on a centre and 1 point on a share nine times in ten, but another choice of orbitals often changes a share by 10 to 60% of itself, and typically moves a centre by 0.1 eV, or by 0.3 for an early metal's d and 0.7 for a metal's p."}, "notes": ["Our DFT code projects the states on free atoms' orbitals, made orthogonal by Löwdin's method, and our own script averages over energy, so counts and shares are approximate.", "A shell's centre is the mean energy of the middle 80% of its filled states, over all its element's atoms, and its marks are the means around their 10% and 90% points. Its count includes its share of the bonds, so a formally empty shell has one too.", "Energies are from the valence-band top, and states are counted down to −17 eV. A shell may have gaps between its marks, so its centre is a mean and needn't be a level. Weight in a distant band can pull a mark far out, and the centre too.", "The shares of the highest filled and the lowest empty state are means over any states that are degenerate with them. Those within 0.3 eV can differ, since a flatter band nearby can outweigh that state.", "The rest of the states lies in shells that aren't named, such as most elements' outer s, or in no orbital, as between the atoms. Most metals' empty p shells aren't projected on, so their neighbours' counts and shares take in part of that weight.", "These states are calculated without spin–orbit coupling, which would split Pb 6p.", "The remaining notes are on the crystal's structure and ground state.", "Nearly all the compounds of Fr from which the hull is built are copies of like elements' compounds, so a missing competing phase is likelier than usual.", "Without spin–orbit coupling, the gap in r²SCAN+rVV10 of a halide of Tl or Pb is typically about 10% too narrow.", "With spin–orbit coupling a gap in r²SCAN+rVV10 is usually too narrow, so it needn't be nearer the real one than the gap without."], "structure": {"cell": {"a": 8.1, "c": 14.893}, "sites": [["Fr", "4a", 0, 0, 0.25], ["Pb", "8h", 0.166, 0.666, 0], ["Cl", "4c", 0, 0, 0], ["Cl", "16l", 0.153, 0.653, 0.3761]], "relaxed_in": "r²SCAN+rVV10", "starting_structure": "a guess, made by putting other elements into another crystal's structure, with its cell estimated from like compounds, by learned potentials and a fit to DFT's volumes"}, "values": {"filled_shells": {"Pb 6s": {"electrons_per_atom": 2.0, "centre_eV": -5.71, "lower_mark_eV": -7.2, "upper_mark_eV": -0.4}, "Pb 6p": {"electrons_per_atom": 1.3, "centre_eV": null, "lower_mark_eV": null, "upper_mark_eV": -1.4}, "Cl 3p": {"electrons_per_atom": 5.5, "centre_eV": -1.4, "lower_mark_eV": -3.1, "upper_mark_eV": -0.5}}, "shares_within_0.3_eV_of_the_valence_band_top_percent": {"Cl 3p": 80, "Pb 6s": 17, "Pb 6p": 2, "the rest": 1}, "shares_within_0.3_eV_of_the_conduction_band_bottom_percent": {"Pb 6p": 78, "Cl 3p": 9, "the rest": 12}, "shares_of_the_highest_filled_state_percent": {"Cl 3p": 81, "Pb 6s": 16, "Pb 6p": 2, "the rest": 1}, "shares_of_the_lowest_empty_state_percent": {"Pb 6p": 94, "Cl 3p": 2, "the rest": 4}}, "ground_state": {"method": "r²SCAN+rVV10", "program": "our DFT code", "energy_above_hull_meV_per_atom": 0, "magnetic_order": "none"}, "notes_on_the_results": {"notes": ["Part of Pb 6p lies far down, among the s bands, which pull its lower mark down to −13.9 eV, and can pull its centre too, which comes out at −4.14 eV, so neither is given as a value."]}, "run_times": {"this_property": ["Our DFT code, r²SCAN+rVV10 single point with density of states (16 atoms, 4×4×4 k-mesh, 8×8×8 k-mesh for the density of states): 70 s on 16 vCPUs (Intel Xeon)."]}}